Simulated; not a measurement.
{"property": "nucleation of a metal on a surface: a small cluster, flat against heaped", "metal": "Pt", "atoms": 2, "substrate": "bare wurtzite ZnO(10-10)", "series": ["Pt clusters on bare wurtzite ZnO(10-10), by the number of atoms", "Clusters of 2 atoms on bare wurtzite ZnO(10-10), by the metal", "Clusters of 2 Pt atoms, by the substrate"], "slab": "The slab was cut from the bulk crystal, with 4 bilayers, of which the lowest 2 are held. Its back is bare and relaxed. Its cell has 128 atoms.", "method": "Plane-wave PAW DFT, with a dipole correction, a 2×2 k-mesh shifted off Γ and 0.03 eV of Gaussian smearing, from which the energies are extrapolated to none. r²SCAN+rVV10 (cutoff 570 eV) chose the structures. PBEsol (510 eV) and rev-vdW-DF2 (510 eV) relaxed those again wherever they give a value, with no wider search. All are on r²SCAN+rVV10's lattice. HSE06+D3(BJ) (510 eV) gives single points on r²SCAN+rVV10's structures. In the DFT code each final energy had a search for lower electronic states with collinear spins, which doesn't try every magnetic order. There is no spin–orbit, zero-point or thermal term, and no vibrations were calculated. The free atom is in each method's lowest state, which needn't be the real atom's.", "search": "The learned potentials PET-MAD-S v1.6.0 and PET-OMat-S v1.0.0 (with D3) and a third one relaxed 350 random, grown and altered starts, and any that split or came within 4.3 Å of its periodic image was dropped. r²SCAN+rVV10 at 450 eV on a 1×1 k-mesh shifted off Γ began to relax 15 of their low structures, and went on with 6, of which 4 had the full settings. A potential also chose some of the relaxations' steps, but every structure here ends on DFT's own forces (at most 0.06 eV/Å, or 0.08 in the other relaxed methods).", "definitions": "A cluster is heaped if an atom sits on top of others, or stands over 1.2 Å above one and clearly further from the slab, so an upright one counts. Any other is called flat, and can be tilted, puckered or even three-dimensional. Either may be a saddle. One under which a bond of the slab has parted counts apart, as reacted. Reactions, alloying and defects weren't searched for. But for their difference, the energies are of the lower of flat and heaped, and a positive binding is a gain.", "known_errors": "This method missed our own marks against measurements. In r²SCAN+rVV10, dimers' binding on metals had a median error of 47% (0.09 eV; always guessing the measured median gives 34%), too strong in 6 of 14, with the right sign in 10 of 11 changes over 0.1 eV. Lone atoms' binding, nearly all on metals, had a median error of 26% (0.53 eV; always guessing the measured median gives 15%), too strong in 21 of 26, with the right sign in 48 of 62 changes over 0.1 eV. Whether the flat cluster of six is the lower gave the observed wetting in 50 of 59 pairs, and wrongly said 'wets' in 9 and 'does not wet' in 0, while guessing that metals alone are wetted gets 50. No nitride, silica or passivated face was among these. A search of twice the effort from another seed, on 25 random pairs of this sort, ended over 0.1 eV lower for 8 of 129 structures and as much higher for 1 (by at most 1.2 eV, or 11% of that one's binding against free atoms). It found 6 forms that the first hadn't, and missed 3. With a denser mesh (and a metal one layer thicker) or a wider sheet, the binding per atom of 12 clusters of four against free atoms moved by at most 0.09 eV (2%). Heaped less flat moved by at most 0.11 eV (10% of its mean size), but for one case whose new search missed the lowest heap, by 2.0 eV.", "doubts": ["Some of these results are doubtful; see the notes after them."], "energies_eV": {"heaped less flat, for the whole cluster (positive if flat is lower)": {"r²SCAN+rVV10": 1.06, "PBEsol": 0.91, "rev-vdW-DF2": 0.86, "HSE06+D3(BJ)": 1.06}, "binding per atom, against lone adatoms": {"r²SCAN+rVV10": 0.62, "PBEsol": 0.61, "rev-vdW-DF2": 0.52, "HSE06+D3(BJ)": 0.5}, "binding of the last atom, against a lone adatom": {"r²SCAN+rVV10": 1.24, "PBEsol": 1.22, "rev-vdW-DF2": 1.04, "HSE06+D3(BJ)": 1.01}, "energy per atom over the bulk metal": {"r²SCAN+rVV10": 2.4, "PBEsol": 2.65, "rev-vdW-DF2": 2.37}, "binding per atom, against free atoms": {"r²SCAN+rVV10": 3.71, "PBEsol": 3.77, "rev-vdW-DF2": 3.54, "HSE06+D3(BJ)": 3.28}}, "agreement_on_the_sign": {"heaped less flat, for the whole cluster (positive if flat is lower)": "all 4 methods agree", "binding per atom, against lone adatoms": "all 4 methods agree"}, "reacted_over_the_lowest_intact_in_r²SCAN+rVV10_eV": 0.02, "structures_in_r²SCAN+rVV10": {"surface_cell_ang": [[12.9, 0.0], [0.0, 10.39]], "flat": {"shape": "a line", "raised_atoms": 0, "distances_between_neighbours_ang": [2.47], "each_atom's_nearest_in_the_slab_ang": ["O 2.04", "O 2.17"], "heights_over_the_clean_slab's_highest_atom_but_H_ang": [1.48, 1.69], "largest_move_of_a_slab_atom_but_H_ang": 0.44, "bader_charge_e": -0.03, "atoms'_Hirshfeld_moments_muB": [0.7, 1.0], "moment_of_the_cell_muB": 2.0, "highest_filled_and_lowest_empty_level_on_the_mesh_from_the_vacuum_eV": [-5.67, -4.31], "binding_within_the_cluster_lifted_off_and_frozen_eV": 3.43, "binding_of_that_frozen_cluster_to_the_slab_eV": 3.99, "distance_to_its_periodic_image_ang": 10.4, "atoms_from_its_middle_ang": ["Pt -1.23 -0.10 -0.10", "Pt 1.23 0.10 0.10"], "nearest_slab_atoms_ang": ["O -1.90 -1.29 -1.61", "O 1.42 -1.27 -1.57", "Zn 1.37 1.99 -1.52", "Zn -1.72 1.94 -1.56", "Zn -0.17 -0.55 -2.54", "O -0.16 1.37 -2.67", "Zn 3.07 -0.59 -2.45", "Zn -3.54 -0.60 -2.48"]}, "heaped": {"shape": "a line", "raised_atoms": 1, "distances_between_neighbours_ang": [2.31], "each_atom's_nearest_in_the_slab_ang": ["Zn 3.89", "O 2.01"], "heights_over_the_clean_slab's_highest_atom_but_H_ang": [3.8, 1.84], "largest_move_of_a_slab_atom_but_H_ang": 0.4, "bader_charge_e": -0.07, "atoms'_Hirshfeld_moments_muB": [1.2, 0.7], "moment_of_the_cell_muB": 2.0, "highest_filled_and_lowest_empty_level_on_the_mesh_from_the_vacuum_eV": [-5.59, -4.55], "binding_within_the_cluster_lifted_off_and_frozen_eV": 3.7, "binding_of_that_frozen_cluster_to_the_slab_eV": 2.66, "distance_to_its_periodic_image_ang": 9.4, "atoms_from_its_middle_ang": ["Pt 0.00 -0.61 0.98", "Pt 0.00 0.61 -0.98"], "nearest_slab_atoms_ang": ["O 0.00 1.31 -2.87", "Zn 0.00 -0.84 -2.90"]}, "reacted": {"shape": "a line", "distances_between_neighbours_ang": [2.39], "each_atom's_nearest_in_the_slab_ang": ["Zn 2.48, Zn 2.70", "O 1.83"], "heights_over_the_clean_slab's_highest_atom_but_H_ang": [1.87, 1.15], "slab_bonds_parted": {"O–Zn": 2}, "largest_move_of_a_slab_atom_but_H_ang": 1.82, "bader_charge_e": -0.15, "atoms'_Hirshfeld_moments_muB": [0.7, 0.8], "moment_of_the_cell_muB": 2.0, "highest_filled_and_lowest_empty_level_on_the_mesh_from_the_vacuum_eV": [-5.94, -5.12], "distance_to_its_periodic_image_ang": 8.4, "atoms_from_its_middle_ang": ["Pt 0.50 1.02 0.36", "Pt -0.50 -1.02 -0.36"], "nearest_slab_atoms_ang": ["O -0.99 -2.78 -0.34", "Zn -0.70 2.06 -1.54", "Zn 0.95 -0.69 -2.44", "Zn -2.30 -0.72 -2.26", "Zn 2.30 1.74 -1.53", "O 0.77 1.23 -2.67", "O 2.47 -1.43 -1.57"]}}, "states_in_HSE06+D3(BJ)": {"flat": {"moment_of_the_cell_muB": 2.0, "highest_filled_and_lowest_empty_level_on_the_mesh_from_the_vacuum_eV": [-5.84, -3.76]}, "heaped": {"moment_of_the_cell_muB": 2.0, "highest_filled_and_lowest_empty_level_on_the_mesh_from_the_vacuum_eV": [-5.88, -3.96]}, "clean slab": {"band_edges_from_the_vacuum_on_a_2x2_mesh_through_Gamma_eV": [-6.7, -4.17]}, "D3's_part_of_heaped_less_flat_which_can_jump_with_coordination_eV": 0.31}, "lone_adatom": {"binding_against_the_free_atom_eV": {"r²SCAN+rVV10": 3.09, "PBEsol": 3.16, "rev-vdW-DF2": 3.02, "HSE06+D3(BJ)": 2.78}, "in_r²SCAN+rVV10": {"each_atom's_nearest_in_the_slab_ang": ["O 1.94"], "heights_over_the_clean_slab's_highest_atom_but_H_ang": [1.5], "largest_move_of_a_slab_atom_but_H_ang": 0.47, "bader_charge_e": -0.06, "atoms'_Hirshfeld_moments_muB": [0.0], "moment_of_the_cell_muB": 0.0, "highest_filled_and_lowest_empty_level_on_the_mesh_from_the_vacuum_eV": [-5.67, -4.11]}}, "free_atom's_unpaired_electrons": {"r²SCAN+rVV10": 2.0, "PBEsol": 2.0, "rev-vdW-DF2": 2.0, "HSE06+D3(BJ)": 2.0}, "bulk_metal_cohesive_energy_eV": {"r²SCAN+rVV10": 6.11, "PBEsol": 6.41, "rev-vdW-DF2": 5.9}, "clean_slab_in_r²SCAN+rVV10": {"band_edges_from_the_vacuum_on_a_2x2_mesh_through_Gamma_eV": [-5.91, -4.65]}, "notes_on_the_results": {"doubts": ["The lone adatom is only metastable. A separate search found one that stretches or opens a bond of the surface, and is more strongly bound by 0.49 eV in r²SCAN+rVV10 (14% of its binding).", "The program questioned the state or energy of the free atom in PBEsol (fractionally_occupied_shell) and the free atom in rev-vdW-DF2 (fractionally_occupied_shell)."]}, "run_times": ["relaxations with a learned potential, and not DFT, 6 runs (129 to 130 atoms): 1 to 7 s each on one shared H100.", "search for a cluster's structures on the learned potential PET-MAD-S v1.6.0, 2 runs (129 to 130 atoms): 286 to 700 s each on 8 vCPUs (AMD EPYC).", "search for a cluster's structures on the learned potential PET-OMat-S v1.0.0, 2 runs (129 to 130 atoms): 220 to 676 s each on 8 vCPUs (AMD EPYC).", "r²SCAN+rVV10 points of a first look at a cluster, in the DFT code, 10 runs (129 to 130 atoms): 137 to 567 s each on 8 vCPUs (AMD EPYC, AMD EPYC 9755, Intel Xeon).", "r²SCAN+rVV10 points of a first look at a cluster (first steps chosen on PET-MAD-S v1.6.0, corrected to them), in the DFT code, 6 runs (129 to 130 atoms): 244 to 680 s each on 8 vCPUs (AMD EPYC 9755, Intel Xeon).", "r²SCAN+rVV10 points of a first look at a cluster (first steps chosen on PET-OMat-S v1.0.0, corrected to them), in the DFT code, 8 runs (129 to 130 atoms): 231 to 535 s each on 8 vCPUs (AMD EPYC, AMD EPYC 9755).", "r²SCAN+rVV10 points that relax a cluster (first steps chosen on PET-OMat-S v1.0.0, corrected to them), in the DFT code, 4 runs (129 to 130 atoms): 158 to 2,427 s each on 8 vCPUs (AMD EPYC 9755, Intel Xeon).", "r²SCAN+rVV10 points that relax a cluster, in the DFT code, 2 runs (130 atoms): 134 to 248 s each on 8 vCPUs (AMD EPYC, Intel Xeon).", "r²SCAN+rVV10 points that relax a cluster (first steps chosen on PET-MAD-S v1.6.0, corrected to them), in the DFT code (130 atoms): 153 s on 8 vCPUs (AMD EPYC).", "r²SCAN+rVV10 points that relax a cluster, with the search for lower states, in the DFT code, 2 runs (130 atoms): 1,054 to 1,352 s each on 16 vCPUs (Intel Xeon 6975P-C).", "r²SCAN+rVV10 points that relax a cluster, with the search for lower states (first steps chosen on PET-MAD-S v1.6.0, corrected to them), in the DFT code, 2 runs (129 to 130 atoms): 480 to 1,662 s each on 16 vCPUs (AMD EPYC, Intel Xeon 6975P-C).", "r²SCAN+rVV10 points that relax a cluster, with the search for lower states (first steps chosen on PET-OMat-S v1.0.0, corrected to them), in the DFT code (130 atoms): 1,077 s on 16 vCPUs (AMD EPYC).", "PBEsol points that relax a cluster, with the search for lower states, in the DFT code (130 atoms): 362 s on 16 vCPUs (AMD EPYC).", "rev-vdW-DF2 points that relax a cluster, with the search for lower states, in the DFT code (130 atoms): 537 s on 16 vCPUs (AMD EPYC).", "HSE06+D3(BJ) single point of a cluster on its slab, with the search for lower states, in the DFT code, 3 runs (129 to 130 atoms): 2,829 to 11,436 s each on 32 vCPUs (AMD EPYC, Intel Xeon).", "r²SCAN+rVV10 single points of a cluster lifted off its slab, with the search for lower states, in the DFT code, 2 runs (2 atoms): 58 to 153 s each on 8 vCPUs (AMD EPYC, Intel Xeon).", "PBEsol points that relax a cluster, with the search for lower states (first steps chosen on PET-MAD-S v1.6.0, corrected to them), in the DFT code, 2 runs (129 to 130 atoms): 495 to 503 s each on 16 vCPUs (AMD EPYC, AMD EPYC 9755).", "rev-vdW-DF2 points that relax a cluster, with the search for lower states (first steps chosen on PET-MAD-S v1.6.0, corrected to them), in the DFT code, 2 runs (129 to 130 atoms): 419 to 993 s each on 16 vCPUs (AMD EPYC, Intel Xeon).", "r²SCAN+rVV10 relaxation of a clean slab (128 atoms): 218 s on 16 vCPUs (AMD EPYC).", "test of whether clusters break a slab's bonds, on the learned potential PET-MAD-S v1.6.0 (132 atoms): 141 s on 4 vCPUs (Intel Xeon).", "test of whether clusters break a slab's bonds, on the learned potential PET-OMat-S v1.0.0 (132 atoms): 109 s on 4 vCPUs (Intel Xeon).", "drawing of a cluster's random starts, 14 runs (129 to 134 atoms): 3 to 5 s each on 4 vCPUs (AMD EPYC, Intel Xeon).", "PBEsol relaxation of a clean slab, 2 runs (128 atoms): 20 to 244 s each on 16 vCPUs (AMD EPYC).", "rev-vdW-DF2 relaxation of a clean slab, 2 runs (128 atoms): 34 to 273 s each on 16 vCPUs (AMD EPYC).", "r²SCAN+rVV10 single point of a clean slab, with the search for lower states, in the DFT code (128 atoms): 152 s on 16 vCPUs (AMD EPYC).", "r²SCAN+rVV10 states of a free atom in the DFT code (1 atoms): 323 s on 8 vCPUs (AMD EPYC).", "r²SCAN+rVV10 relaxation of a bulk metal in the DFT code (1 atoms): 10 s on 8 vCPUs (AMD EPYC).", "r²SCAN+rVV10 single point of a clean slab, for its band edges, in the DFT code (128 atoms): 11 s on one H200.", "PBEsol single point of a clean slab, with the search for lower states, in the DFT code (128 atoms): 90 s on 16 vCPUs (AMD EPYC).", "PBEsol states of a free atom in the DFT code (1 atoms): 22 s on 8 vCPUs (AMD EPYC).", "PBEsol relaxation of a bulk metal in the DFT code (1 atoms): 7 s on 8 vCPUs (AMD EPYC).", "rev-vdW-DF2 single point of a clean slab, with the search for lower states, in the DFT code (128 atoms): 140 s on 16 vCPUs (AMD EPYC).", "rev-vdW-DF2 states of a free atom in the DFT code (1 atoms): 52 s on 8 vCPUs (AMD EPYC).", "rev-vdW-DF2 relaxation of a bulk metal in the DFT code (1 atoms): 14 s on 8 vCPUs (AMD EPYC).", "HSE06+D3(BJ) single point of a clean slab, with the search for lower states, in the DFT code (128 atoms): 55 s on one H200.", "HSE06+D3(BJ) states of a free atom in the DFT code (1 atoms): 70 s on 8 vCPUs (AMD EPYC).", "HSE06+D3(BJ) single point of a clean slab, for its band edges, in the DFT code (128 atoms): 12 s on one H200."]}